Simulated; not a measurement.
{"property": "energy of slip along a plane", "host": "ZrC", "host_structure": "rock-salt", "slip": "slip by 1/2[1 1 0] on (0 0 1)", "series": ["The slip by 1/2[1 1 0] on (0 0 1) in rock-salt crystals", "Slip in rock-salt ZrC"], "definition": "It's the generalised stacking-fault energy: the excess over the perfect crystal, for each unit of area, as the crystal above a plane slips on that below. Its highest value is the unstable fault energy, and isn't a dislocation's Peierls barrier. On the straight path the atoms and the cell relax only along the normal. Its second half mirrors its first. No atom relaxes along the vector, and the plane keeps its smallest cell, so a lower route may exist.", "method": "r²SCAN, with plane waves and PAW, in a leaning periodic cell of 18 atoms with no vacuum, and one slip plane in its 21 Å. The learned potential PET-MAD mapped 143 shifts, up to 1.2 Å to either side of the straight path. It found no route over 4% lower, and r²SCAN's top fell by under 2% when it was shaken and freed sideways. The plane waves faded out smoothly about a cutoff of 390 eV, with Gaussian smearing of 0.2 eV, and energies are taken to zero width. It was relaxed on 10×10×2 (generalised) k-points, and its energy is on 17×17×2 (generalised). The DFT code's search for lower electronic states ran on each final structure, and included magnetic ones. PBEsol, RPBE and LDA repeated the highest points as single points on r²SCAN's structures, at 390, 390 and 390 eV. The structures were scaled by 0.991 for PBEsol, 1.004 for RPBE and 0.985 for LDA, which brings the pure host to that functional's own volume. There is no spin–orbit coupling, and no vibration or temperature. Neighbours are listed out to 2.87 Å, or to 1.22 times the nearest one's distance if that is more.", "known_errors": "The energy of slip hasn't been checked against measurements. Cells half as long again moved six curves' tops by 0.3% on average. A search on a wider grid, with about four times the points, found no lower unbroken path for any of 20 curves drawn at random.", "geometry_r2SCAN": {"vector_in_the_printed_cells_ang": [0.0, 3.332, 0.0], "its_length_ang": 3.332, "gap_between_the_atomic_planes_ang": 2.356}, "straight_path": {"highest_energy_mJ_per_m2": {"r2SCAN": 2916, "PBEsol": 2940, "RPBE": 2642, "LDA": 3059}, "agreement": "The methods agree on the sign. They span 417, or 14% of their mean size.", "its_share_of_the_vector": 0.5, "steepest_slope_r2SCAN_GPa": 27.4, "curve_r2SCAN": {"share_of_the_vector": [0.083, 0.167, 0.25, 0.333, 0.417, 0.5], "energy_mJ_per_m2": [273, 948, 1691, 2319, 2758, 2916], "restoring_stress_GPa": [19.1, 27.26, 25.16, 19.42, 11.17, 0.0], "expansion_along_the_normal_ang": [0.01, 0.07, 0.15, 0.24, 0.36, 0.46], "shortest_distance_across_the_plane_ang": ["Zr–C 2.40", "C–Zr 2.53", "C–Zr 2.71", "C–Zr 2.90", "Zr–C 3.12", "C–C 3.30"]}, "at_the_highest_point_r2SCAN": {"on_the_coarser_mesh_mJ_per_m2": 2912, "nearest_inequivalent_atoms": [{"element": "C", "height_ang": -3.77, "neighbours_ang": "1 Zr at 2.257, 4 Zr at 2.356, 1 Zr at 2.394", "bader_charge_e": -2.01}, {"element": "Zr", "height_ang": -1.51, "neighbours_ang": "1 C at 2.257, 4 C at 2.357", "bader_charge_e": 1.93}, {"element": "C", "height_ang": 1.4, "neighbours_ang": "4 Zr at 2.357, 1 Zr at 2.367", "bader_charge_e": -1.88}, {"element": "Zr", "height_ang": 1.45, "neighbours_ang": "1 C at 2.257, 4 C at 2.357", "bader_charge_e": 1.93}, {"element": "C", "height_ang": 3.71, "neighbours_ang": "1 Zr at 2.257, 4 Zr at 2.356, 1 Zr at 2.394", "bader_charge_e": -2.01}, {"element": "Zr", "height_ang": 3.76, "neighbours_ang": "1 C at 2.314, 4 C at 2.356, 1 C at 2.367", "bader_charge_e": 1.99}], "cell_ang": [[3.332, 0.0, 0.0], [0.0, 3.332, 0.0], [-1.666, 0.0, 21.665]], "atoms_ang": ["Zr 1.666 1.666 1.004", "C 0.000 0.000 1.018", "Zr 0.000 0.000 3.355", "C 1.666 1.666 3.382", "Zr 1.666 1.666 5.697", "C 0.000 0.000 5.749", "Zr 0.000 0.000 8.006", "C 1.666 1.666 8.064", "Zr 1.666 0.000 10.973", "C 0.000 1.666 10.915", "Zr 0.000 1.666 13.282", "C 1.666 0.000 13.230", "Zr 1.666 0.000 15.624", "C 0.000 1.666 15.597", "Zr 0.000 1.666 17.975", "C 1.666 0.000 17.962", "Zr 1.666 0.000 20.322", "C 0.000 1.666 20.322"]}}, "perfect_crystal_r2SCAN": {"space_group": "Fm-3m (225)", "unstrained_cell_to_which_the_indices_refer": {"a_ang": 4.712, "b_ang": 4.712, "c_ang": 4.712, "alpha": 90.0, "beta": 90.0, "gamma": 90.0}, "bulk_modulus_at_fixed_shape_and_sites_GPa": 230, "atoms": [{"element": "Zr", "neighbours_ang": "6 C at 2.356", "bader_charge_e": 2.0}, {"element": "C", "neighbours_ang": "6 Zr at 2.356", "bader_charge_e": -2.0}]}, "run_times": ["r²SCAN relaxation of the perfect crystal, in the DFT code (2 atoms): 15 s on 8 vCPUs (AMD EPYC).", "a search of paths of slip on the learned potential PET-MAD (12 atoms): 38 s on 16 vCPUs (AMD EPYC).", "r²SCAN single points of the perfect crystal, in the DFT code (18 atoms): 135 s on 8 vCPUs (Intel Xeon).", "r²SCAN relaxations and single points along a slip, in the DFT code, 2 runs (18 atoms): 519 to 979 s each on 16 vCPUs (AMD EPYC, Intel Xeon).", "PBEsol search for the perfect crystal's volume, in the DFT code (2 atoms): 8 s on 8 vCPUs (AMD EPYC 9755).", "PBEsol single points on r²SCAN's structures, in the DFT code (18 atoms): 106 s on 16 vCPUs (Intel Xeon).", "RPBE search for the perfect crystal's volume, in the DFT code (2 atoms): 9 s on 8 vCPUs (AMD EPYC 9755).", "RPBE single points on r²SCAN's structures, in the DFT code (18 atoms): 202 s on 16 vCPUs (Intel Xeon).", "LDA search for the perfect crystal's volume, in the DFT code (2 atoms): 9 s on 8 vCPUs (AMD EPYC 9755).", "LDA single points on r²SCAN's structures, in the DFT code (18 atoms): 44 s on 16 vCPUs (AMD EPYC)."]}